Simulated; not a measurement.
{"material": "Fm-3m CaS(100) on P-3m1 CaZn₂As₂(10-11)", "family": "junctions of semiconductors and insulators", "design": {"substrate": "CaZn2As2", "film": "CaS", "fit": 1}, "method": "One abrupt interface between two stoichiometric slabs in vacuum, at 0 K, with the film strained to the substrate. Indices are on the axes of each space group's standard setting. Each crystal was relaxed beforehand in r²SCAN+rVV10 in VASP. The learned potential PET-MAD ranked its faces and endings, and with D3 chose the arrangement, and but for magnetic metals and some other magnets set the film's thinning and inner displacements and each slab's far face, which DFT holds as they are. r²SCAN+rVV10 in our DFT code (PAW, 480 eV, dipole correction) relaxed up to 6 Å on each side of the interface, and the same atoms of each slab alone, for up to three pairs of endings. The values are those of the pair with the highest work of separation less the cost of its two cuts, which is the potential's less what the bare slabs gain in DFT. Band edges are those of the unstrained bulk crystals in HSE06, plus any spin–orbit shift from r²SCAN in VASP, lined up by the atoms' potentials in each slab's middle, and followed to the interface along any field there.", "check_against_measurements": {"summary": "The valence offsets were compared with published measurements on 103 pairs, whatever face was measured, and the conduction offsets on 40, many of them derived from measured gaps. They were 0.91 and 0.93 eV off (root mean square). Half of the valence offsets were within 0.38 eV, but 19 missed by over 1 eV, and the worst by 3.9 eV. Sorted afterwards, those with a face that is said to be made neutral by a partly filled plane, or with a warning of a field, did no better than predicting no change, and those with a gap of over 6 eV were about 1.2 eV off. The work and the dipole are unchecked. About a fifth of the library was added after this comparison: most of its magnets, ordered alloys and semimetals, every crystal of over 24 atoms, and those with Pr, Nd or a noble gas.", "properties": {"valence offset": {"bar": "missed, with a mean error in a change of 0.92 eV, against a bar of 0.35 and 1.76 for predicting no change", "least_change_taken_as_resolved": "0.95 eV"}, "conduction offset": {"bar": "missed, with a mean error in a change of 0.70 eV, against a bar of 0.35 and 1.42 for predicting no change", "least_change_taken_as_resolved": "0.95 eV"}}}, "known_limit": "Our DFT code often warns that a k-mesh, which is shifted off Γ, lacks the crystal's symmetry. For 107 bulk crystals with that warning, the HSE06 gaps were within 0.1 eV of VASP's. Its effect on the slabs is untested.", "warnings": ["Nothing tests how far the two crystals would react in time, or whether this interface could be grown. Other faces, endings or oxygen contents can give very different values."], "substrate": {"formula": "CaZn2As2", "space_group": "P-3m1", "lattice_lengths_A": [4.134, 4.134, 6.963], "face": "(10-11)", "cells_in_the_ending": 1, "outer_planes_before_relaxing": "Zn, CaAs at 0.8 Å, As at 1.2 Å, Zn at 1.9 Å", "on_the_relaxed_bare_face": "each element's outermost atom lies at a depth of 0.0 Å for Zn, 0.1 Å for As and 0.4 Å for Ca", "hse06_gap_eV": 1.21, "r2scan_rvv10_gap_without_spin_orbit_coupling_eV": 0.89, "spin_orbit_coupling_included": true, "bare_ionisation_energy_eV": 4.0, "bare_electron_affinity_eV": 2.79}, "film": {"formula": "CaS", "space_group": "Fm-3m", "lattice_lengths_A": [5.684, 5.684, 5.684], "face": "(100)", "cells_in_the_ending": 1, "outer_planes_before_relaxing": "CaS, CaS at 2.8 Å", "on_the_relaxed_bare_face": "each element's outermost atom lies at a depth of 0.0 Å for S and 0.1 Å for Ca", "note": "The lattice lengths are the unstrained crystal's, and the bare levels the strained film's.", "hse06_gap_eV": 3.4, "r2scan_rvv10_gap_without_spin_orbit_coupling_eV": 2.75, "spin_orbit_coupling_included": false, "bare_ionisation_energy_eV": 5.46, "bare_electron_affinity_eV": 2.06}, "fit": "4 cells of CaS(100) on 2 of CaZn₂As₂(10-11), with [011] along [1-210], in 64.7 Å² and 126 atoms; the film is strained by +2.8% and −2.6% in the plane and +0.2% along its normal", "values": {"valence_offset_eV": -2.34, "conduction_offset_eV": -0.16, "work_of_separation_J_per_m2": 0.86, "shortest_distance_across_A": 2.46, "interface_dipole_eV": -0.89, "alignment": "staggered (type II), with the lower conduction edge in CaS and the higher valence edge in CaZn₂As₂"}, "standard_errors": {}, "definitions": {"valence_offset_eV": "The film's valence edge less the substrate's.", "conduction_offset_eV": "The film's conduction edge less the substrate's.", "work_of_separation_J_per_m2": "The energy to part the interface into two relaxed slabs, with the film still strained.", "shortest_distance_across_A": "The shortest distance between an atom of the substrate and one of the film.", "interface_dipole_eV": "How far joining raises the film's levels against the substrate's, from where a common vacuum level puts them."}, "search": ["the learned potential PET-MAD, with D3's dispersion, relaxed 32 placings, and has a work of separation of 0.94 J/m² for this one", "CaZn₂As₂ ends, before relaxing and in one cell of its face, in Zn, CaAs at 0.8 Å, As at 1.2 Å, Zn at 1.9 Å", "CaS ends, before relaxing and in one cell of its face, in CaS, CaS at 2.8 Å"], "other_endings": [], "bonding": "shortest distance across 2.46 Å (S–Zn, the film's atom first); contacts within 1.17 times their covalent radii and 0.7 Å of both atoms' shortest: S–Zn 3.1 per nm² at 2.46 Å, S–Ca 3.1 per nm² at 2.99 Å, Ca–As 6.2 per nm² at 3.01–3.17 Å", "structure": {"cell_A": [[4.134, 0.0, 0.0], [0.0, 15.658, 0.0], [0.0, 0.0, 53.76]], "symbols": "Zn As Ca As Zn Zn As Ca As Zn Zn As Ca As Zn Zn As Ca As Zn Zn As Ca As Zn Zn As Ca As Zn Zn As Ca As Zn Zn As Ca As Zn Zn As Ca As Zn Zn As Ca As Zn Zn As Ca As Zn Zn As Ca As Zn Zn As Ca As Zn Zn As Ca As Zn Ca S Ca S Ca S Ca S Ca S Ca S Ca S Ca S Ca S Ca S Ca S Ca S Ca S Ca S Ca S Ca S Ca S Ca S Ca S Ca S Ca S Ca S Ca S Ca S Ca S Ca S Ca S Ca S", "substrate_atoms": 70, "positions_from_the_learned_potential_A": [[4.13, 2.44, 7.1], [2.06, 3.7, 7.22], [4.12, 5.82, 7.54], [4.12, 0.1, 7.67], [2.06, 1.23, 8.57], [2.07, 4.06, 9.72], [4.13, 5.31, 10.45], [2.06, 7.47, 10.69], [2.06, 1.79, 10.97], [0.0, 3.03, 11.64], [4.13, 5.73, 12.93], [2.07, 6.96, 13.64], [2.07, 1.28, 13.88], [4.13, 3.43, 14.11], [2.07, 4.66, 14.82], [2.07, 7.37, 16.11], [2.07, 0.77, 16.82], [0.0, 2.92, 17.06], [2.07, 5.07, 17.3], [0.0, 6.3, 18.0], [2.07, 1.18, 19.3], [0.0, 2.41, 20.01], [2.07, 4.56, 20.24], [4.13, 6.7, 20.48], [0.0, 0.11, 21.19], [4.13, 2.81, 22.48], [2.03, 4.06, 23.15], [4.05, 6.2, 23.45], [0.13, 0.51, 23.65], [2.22, 1.76, 24.32], [2.02, 4.58, 25.58], [3.97, 5.76, 26.44], [0.31, 0.07, 26.65], [2.38, 2.21, 26.74], [0.34, 3.48, 27.32], [2.06, 10.27, 7.1], [4.13, 11.53, 7.22], [2.06, 13.65, 7.54], [2.06, 7.93, 7.67], [4.13, 9.06, 8.57], [0.0, 11.89, 9.72], [2.06, 13.14, 10.45], [4.13, 15.3, 10.69], [4.13, 9.62, 10.97], [2.07, 10.85, 11.64], [2.07, 13.56, 12.93], [0.0, 14.79, 13.64], [0.0, 9.11, 13.88], [2.07, 11.26, 14.11], [0.0, 12.49, 14.82], [4.13, 15.2, 16.11], [0.0, 8.6, 16.82], [2.07, 10.75, 17.06], [4.13, 12.9, 17.3], [2.07, 14.13, 18.0], [4.13, 9.0, 19.3], [2.07, 10.24, 20.01], [-0.0, 12.38, 20.24], [2.07, 14.53, 20.48], [2.07, 7.94, 21.19], [2.07, 10.64, 22.48], [0.04, 11.89, 23.15], [2.15, 14.03, 23.45], [1.94, 8.34, 23.65], [3.98, 9.59, 24.32], [0.06, 12.4, 25.58], [2.23, 13.58, 26.45], [1.76, 7.9, 26.66], [3.82, 10.04, 26.75], [1.73, 11.31, 27.32], [3.1, 13.57, 46.58], [1.04, 11.62, 46.66], [1.04, 11.62, 43.82], [3.1, 13.57, 43.79], [3.1, 13.57, 40.97], [1.03, 11.62, 40.97], [1.03, 11.62, 38.12], [3.1, 13.57, 38.12], [3.1, 13.57, 35.27], [1.03, 11.62, 35.27], [1.07, 11.63, 32.47], [3.09, 13.58, 32.4], [3.01, 13.59, 29.53], [1.14, 11.61, 29.68], [3.1, 9.66, 46.58], [1.04, 7.7, 46.66], [1.04, 7.7, 43.82], [3.1, 9.66, 43.79], [3.1, 9.66, 40.97], [1.03, 7.7, 40.97], [1.03, 7.7, 38.12], [3.1, 9.66, 38.12], [3.1, 9.66, 35.27], [1.03, 7.7, 35.27], [1.09, 7.69, 32.43], [3.16, 9.65, 32.46], [3.3, 9.65, 29.69], [1.23, 7.72, 29.55], [3.1, 5.74, 46.58], [1.04, 3.79, 46.66], [1.04, 3.79, 43.82], [3.1, 5.74, 43.79], [3.1, 5.74, 40.97], [1.03, 3.79, 40.97], [1.03, 3.79, 38.12], [3.1, 5.74, 38.12], [3.1, 5.74, 35.27], [1.03, 3.79, 35.27], [1.0, 3.8, 32.47], [3.11, 5.75, 32.4], [3.19, 5.76, 29.53], [0.92, 3.78, 29.68], [3.1, 1.83, 46.58], [1.04, 15.53, 46.66], [1.04, 15.53, 43.82], [3.1, 1.83, 43.79], [3.1, 1.83, 40.97], [1.03, 15.53, 40.97], [1.03, 15.53, 38.12], [3.1, 1.83, 38.12], [3.1, 1.83, 35.27], [1.03, 15.53, 35.27], [0.98, 15.52, 32.43], [3.05, 1.82, 32.46], [2.9, 1.82, 29.68], [0.84, 15.55, 29.55]], "relaxed_positions_A": [[4.13, 2.44, 7.1], [2.06, 3.7, 7.22], [4.12, 5.82, 7.54], [4.12, 0.1, 7.67], [2.06, 1.23, 8.57], [2.07, 4.06, 9.72], [4.13, 5.31, 10.45], [2.06, 7.47, 10.69], [2.06, 1.79, 10.97], [0.0, 3.03, 11.64], [4.13, 5.73, 12.93], [2.07, 6.96, 13.64], [2.07, 1.28, 13.88], [4.13, 3.43, 14.11], [2.07, 4.66, 14.82], [2.07, 7.37, 16.11], [2.07, 0.77, 16.82], [0.0, 2.92, 17.06], [2.07, 5.07, 17.3], [0.0, 6.3, 18.0], [2.07, 1.18, 19.3], [0.0, 2.41, 20.01], [2.07, 4.56, 20.24], [4.13, 6.7, 20.48], [0.0, 0.11, 21.19], [4.13, 2.81, 22.48], [2.03, 4.05, 23.17], [4.05, 6.2, 23.44], [0.12, 0.51, 23.66], [2.22, 1.75, 24.32], [2.01, 4.59, 25.59], [3.98, 5.76, 26.47], [0.3, 0.09, 26.64], [2.38, 2.22, 26.76], [0.33, 3.48, 27.34], [2.06, 10.27, 7.1], [4.13, 11.53, 7.22], [2.06, 13.65, 7.54], [2.06, 7.93, 7.67], [4.13, 9.06, 8.57], [0.0, 11.89, 9.72], [2.06, 13.14, 10.45], [4.13, 15.3, 10.69], [4.13, 9.62, 10.97], [2.07, 10.85, 11.64], [2.07, 13.56, 12.93], [0.0, 14.79, 13.64], [0.0, 9.11, 13.88], [2.07, 11.26, 14.11], [0.0, 12.49, 14.82], [4.13, 15.2, 16.11], [0.0, 8.6, 16.82], [2.07, 10.75, 17.06], [4.13, 12.9, 17.3], [2.07, 14.13, 18.0], [4.13, 9.0, 19.3], [2.07, 10.24, 20.01], [0.0, 12.38, 20.24], [2.07, 14.53, 20.48], [2.07, 7.94, 21.19], [2.07, 10.64, 22.48], [0.04, 11.88, 23.17], [2.15, 14.03, 23.44], [1.94, 8.34, 23.66], [3.98, 9.58, 24.32], [0.06, 12.42, 25.59], [2.23, 13.59, 26.47], [1.77, 7.92, 26.64], [3.83, 10.05, 26.76], [1.73, 11.31, 27.34], [3.1, 13.57, 46.6], [1.04, 11.62, 46.68], [1.03, 11.62, 43.84], [3.1, 13.58, 43.81], [3.1, 13.58, 40.99], [1.03, 11.62, 40.99], [1.03, 11.62, 38.14], [3.1, 13.58, 38.14], [3.1, 13.58, 35.3], [1.03, 11.62, 35.3], [1.07, 11.63, 32.49], [3.09, 13.58, 32.44], [3.01, 13.59, 29.54], [1.15, 11.61, 29.71], [3.1, 9.66, 46.6], [1.04, 7.7, 46.68], [1.03, 7.7, 43.84], [3.1, 9.66, 43.81], [3.1, 9.66, 40.99], [1.03, 7.7, 40.99], [1.03, 7.7, 38.14], [3.1, 9.66, 38.14], [3.1, 9.66, 35.3], [1.03, 7.7, 35.3], [1.09, 7.69, 32.44], [3.16, 9.66, 32.48], [3.3, 9.66, 29.69], [1.23, 7.72, 29.57], [3.1, 5.75, 46.6], [1.04, 3.79, 46.68], [1.03, 3.79, 43.84], [3.1, 5.75, 43.81], [3.1, 5.75, 40.99], [1.03, 3.79, 40.99], [1.03, 3.79, 38.14], [3.1, 5.75, 38.14], [3.1, 5.75, 35.3], [1.03, 3.79, 35.3], [1.0, 3.8, 32.49], [3.11, 5.75, 32.44], [3.19, 5.77, 29.54], [0.92, 3.79, 29.71], [3.1, 1.83, 46.6], [1.04, 15.53, 46.68], [1.03, 15.53, 43.84], [3.1, 1.83, 43.81], [3.1, 1.83, 40.99], [1.03, 15.53, 40.99], [1.03, 15.53, 38.14], [3.1, 1.83, 38.14], [3.1, 1.83, 35.3], [1.03, 15.53, 35.3], [0.98, 15.52, 32.44], [3.04, 1.83, 32.48], [2.9, 1.83, 29.69], [0.84, 15.55, 29.57]], "largest_force_eV_per_A": 0.042}, "run_times": ["structure search with the learned potential PET-MAD and D3 (126 atoms): 158 s on 16 vCPUs (AMD EPYC).", "r²SCAN+rVV10 potentials and edges of a bulk crystal in our DFT code, 2 runs (2 to 5 atoms): 4 to 8 s each on 16 vCPUs (AMD EPYC, Intel Xeon).", "HSE06 band edges of a bulk crystal in our DFT code, 2 runs (2 to 5 atoms): 10 to 12 s each on 16 vCPUs (Intel Xeon).", "r²SCAN+rVV10 relaxation of a slab in our DFT code, 3 runs (56 to 126 atoms): 68 to 193 s each on 16 vCPUs (AMD EPYC, Intel Xeon).", "r²SCAN+rVV10 single point of a slab in our DFT code, 3 runs (56 to 126 atoms): 83 to 382 s each on 16 vCPUs (Intel Xeon)."]}